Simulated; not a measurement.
{"formula": "Rb6ScS4", "space_group": "P6_3mc", "property": "plasma frequency and Fermi velocity", "method": {"name": "r²SCAN+rVV10", "program": "The DFT code and BoltzTraP2 26.3.1", "known_error": "In our tests on 28 metals, its plasma frequencies missed the measured ones by 13% in the median and were mostly too high, most of all in the magnets Fe and FeSn, at 1.7 and 2.6 times the measured."}, "caution": "Some of these results are doubtful; see the notes after them.", "values": {"plasma_frequency_eV": null, "rms_fermi_velocity_1e5_m_per_s": null, "resistivity_times_mean_free_path_1e-16_ohm_m2": null}, "structure": {"cell": {"a": 10.568, "c": 7.891}, "sites": [["Rb", "6c", 0.1349, 0.8651, 0], ["Rb", "6c", 0.4693, 0.5307, 0.3069], ["Sc", "2b", "1/3", "2/3", 0.7062], ["S", "2b", "1/3", "2/3", 0.0179], ["S", "6c", 0.207, 0.793, 0.6036]], "relaxed_in": "r²SCAN+rVV10", "starting_structure": "a guess, made by putting other elements into another crystal's structure, and relaxing or resizing it with learned potentials"}, "ground_state": {"method": "r²SCAN+rVV10", "program": "dft", "energy_above_hull_meV_per_atom": 0, "magnetic_order": "none"}, "notes_on_the_results": {"notes": ["The sums over the Fermi surface are at 300 K, without spin–orbit coupling. The plasma frequency is Drude's, unscreened. All electrons are taken to have one mean free path λ, which isn't calculated. Correlations that make electrons heavier are left out. The figures below failed a check, so they are only a guide, and aren't given as values.", "The plasma frequency is 0.12 eV in the ab plane and 1.56 along c, with a root mean square of 0.91. The root-mean-square velocity is 3.03 × 10⁵ m/s. On their own k-mesh, these sums have 0.12 states per eV and atom at the Fermi level.", "The resistivity times λ is 9200 × 10⁻¹⁶ Ω m² in the ab plane and 62.3 along c, with a harmonic mean of 184. A product of over 999 isn't given as a value, since it is only rough, and the k-mesh's noise can make it far too low.", "These figures aren't settled: between the two densest k-meshes that were used, the lowest, the middle and the highest plasma frequency differ by 0.00, 0.00 and 0.17 eV, and their root mean square by 11%.", "A plasma frequency under 0.2 eV may be mostly the k-mesh's noise.", "These figures fail our check of the slopes at some points, where the interpolated ones are about 6% too steep.", "The remaining notes are on the crystal's structure and ground state.", "The ground state's bands, in r²SCAN+rVV10, touch or overlap only slightly, and that functional can close a real gap."]}, "run_times": {"this_property": ["r²SCAN+rVV10 single point with band energies, 32 runs (22 atoms, 36 k-points): from 15 s (bands at 20 k-points) to 16 min (bands at 1,496 k-points) on 16 vCPUs (Intel Xeon), summing to 3.1 h.", "BoltzTraP2, band interpolation and Boltzmann transport, 7 runs (22 atoms, 2 bands): from 2 s (20 irreducible k-points) to 97 s (2,880 irreducible k-points) on 4 vCPUs (AMD EPYC), summing to 2.1 min.", "BoltzTraP2, band interpolation and Boltzmann transport, 2 runs (22 atoms, 2 bands): 7.5 min (7,956 irreducible k-points) and 27 min (16,456 irreducible k-points) on 32 vCPUs (AMD EPYC).", "Together these used 68 vCPU-hours."]}}